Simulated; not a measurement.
{"series": "Adsorption of AlMe2Cl on α-Al₂O₃(0001)", "what_changes": "how the surface is ended", "about": "These values are gathered from the members' own records, and the series may have further members that aren't given here. A pair of members is compared in the methods that have both. The methods disagree on it if two put it in opposite orders, each by more than any stated margin, and it's otherwise too close to tell if one is within that margin. Signs are counted likewise. A percentage is null where the mean size is within the margin. Agreement between methods doesn't show that they're right.", "quantities": [{"quantity": "adsorption energy, in eV", "methods_and_checks": ["Plane-wave PAW DFT, with one adsorbate in a periodic slab's cell. A learned potential proposed the poses, r²SCAN+rVV10 relaxed the best, and the other functionals took its lowest structure, which they relaxed again on metals and left as it was elsewhere, so another form may be lower in them. Each value is for the lowest structure found in which the adsorbate stays whole, counted from the clean slab and the free adsorbate, and is negative for binding. A member that reacted in every start, or in effect in its lowest structure, is missing. Reactions weren't searched for and no barrier was calculated, so a member with no remark on a lower product may be only metastable too. Members can also differ in their cell, as each one's coverage shows, and unlike surfaces in their slab's thickness and in how fully they're ended."], "members": [{"member": "bare α-Al₂O₃(0001)", "note": "0.7 per nm²; Al bonded to the surface's O at 1.86 Å; counted from the monomer, though its vapour can be largely dimers; its class is unchecked against measurements", "r²SCAN+rVV10": -4.46, "rev-vdW-DF2": -4.02, "RPBE-D3": -3.88, "HSE06-D3": -4.56, "ωB97M-V": -4.36}, {"member": "chlorinated α-Al₂O₃(0001), with 5.1 terminal Cl and 5.1 bridging OH per nm²", "note": "0.7 per nm²; Al bonded to the surface's Cl at 2.32 Å, hydrogen-bonded; counted from the monomer, though its vapour can be largely dimers; its class is unchecked against measurements", "r²SCAN+rVV10": -0.8, "rev-vdW-DF2": -0.7, "RPBE-D3": -0.56, "HSE06-D3": -0.91, "ωB97M-V": -0.84}, {"member": "fluorinated α-Al₂O₃(0001), with 15.3 bridging F per nm²", "note": "0.7 per nm²; no bond to the surface; counted from the monomer, though its vapour can be largely dimers; its class is unchecked against measurements", "r²SCAN+rVV10": -0.42, "rev-vdW-DF2": -0.35, "RPBE-D3": -0.38, "HSE06-D3": -0.52, "ωB97M-V": -0.45}, {"member": "fluorinated α-Al₂O₃(0001), with 5.1 terminal F and 5.1 bridging F per nm²", "note": "0.7 per nm²; Cl bonded to the surface's Al at 2.21 Å; counted from the monomer, though its vapour can be largely dimers; its class is unchecked against measurements", "r²SCAN+rVV10": -1.77, "rev-vdW-DF2": -1.55, "RPBE-D3": -1.4, "HSE06-D3": -1.79, "ωB97M-V": -1.76}, {"member": "hydroxylated α-Al₂O₃(0001), with 15.3 bridging OH per nm²", "note": "0.7 per nm²; Al bonded to the surface's O at 1.90 Å, hydrogen-bonded; counted from the monomer, though its vapour can be largely dimers; its class is unchecked against measurements", "r²SCAN+rVV10": -2.02, "rev-vdW-DF2": -1.8, "RPBE-D3": -1.77, "HSE06-D3": -2.12, "ωB97M-V": -2.01}, {"member": "hydroxylated α-Al₂O₃(0001), with 5.1 terminal OH and 5.1 bridging OH per nm²", "note": "0.7 per nm²; Al bonded to the surface's O at 1.88 Å, hydrogen-bonded; counted from the monomer, though its vapour can be largely dimers; its class is unchecked against measurements", "r²SCAN+rVV10": -1.89, "rev-vdW-DF2": -1.64, "RPBE-D3": -1.57, "HSE06-D3": -1.94, "ωB97M-V": -1.85}], "agreement": {"margin": 0.05, "all methods": {"on_each_member's_sign": {"agree": 6, "disagree": 0}, "on_each_pair's_order": {"agree": 15, "disagree": 0}}, "rev-vdW-DF2 against r²SCAN+rVV10": {"on_each_member's_sign": {"agree": 6, "disagree": 0}, "on_each_pair's_order": {"agree": 15, "disagree": 0}, "mean_difference": 0.217, "mean_absolute_difference_as_percent_of_the_mean_size": 11.4, "mean_absolute_difference_in_changes_between_members_as_percent_of_their_mean_size": 9.6}, "RPBE-D3 against r²SCAN+rVV10": {"on_each_member's_sign": {"agree": 6, "disagree": 0}, "on_each_pair's_order": {"agree": 15, "disagree": 0}, "mean_difference": 0.3, "mean_absolute_difference_as_percent_of_the_mean_size": 15.8, "mean_absolute_difference_in_changes_between_members_as_percent_of_their_mean_size": 13.2}, "HSE06-D3 against r²SCAN+rVV10": {"on_each_member's_sign": {"agree": 6, "disagree": 0}, "on_each_pair's_order": {"agree": 15, "disagree": 0}, "mean_difference": -0.08, "mean_absolute_difference_as_percent_of_the_mean_size": 4.2, "mean_absolute_difference_in_changes_between_members_as_percent_of_their_mean_size": 2.5}, "ωB97M-V against r²SCAN+rVV10": {"on_each_member's_sign": {"agree": 6, "disagree": 0}, "on_each_pair's_order": {"agree": 15, "disagree": 0}, "mean_difference": 0.015, "mean_absolute_difference_as_percent_of_the_mean_size": 2.0, "mean_absolute_difference_in_changes_between_members_as_percent_of_their_mean_size": 3.8}}}]}